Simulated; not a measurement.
{"reaction": "Nb(N(CH3)2)5 + HI → Nb(N(CH3)2)4I + HN(CH3)2", "what": "Protolysis in the gas: the I of HI takes the place of N(CH3)2 on Nb, and that leaves with its H.", "about": "One reaction of two uncharged molecules in the gas. The first is a precursor for atomic layer or chemical vapour deposition, a fragment of one or the product of its earlier exchanges, and the other a co-reactant, etchant, by-product or radical that it may meet. Such reactions run where doses overlap, and are only analogues of those on a surface. The reaction was listed by rule, so the same pair may react faster in another way, and its molecules may never have been made. Each is taken as a monomer, though some, such as BH3 and many of Al's, dimerise. Formulas show which atoms are joined, and no multiple bonds.", "method": {"program": "PySCF 2.15.1, in Gaussian basis sets with density fitting. Elements beyond Kr have scalar-relativistic core potentials, and lighter ones no relativity.", "search": "The learned potential OrbMol-v2 searched each molecule's shapes, conformers and spins. It sought the path from random guesses with the bonds half made, and by drawing the free molecules together, and followed each saddle down on both sides. Isomers of one complex are taken to interconvert freely.", "structures": "The lowest few forms of each molecule and the lowest path's saddles were relaxed in ωB97X-D3(BJ), in def2-TZVP with def2-SVP on C and H. So were that path's intermediates, and the reactants' complex and the deepest one where the potential binds them by over 34 kJ/mol, in one whole spin. That functional also gave the harmonic vibrations (by finite differences), the dipoles, the Mayer bond orders and the Hirshfeld charges, whose free atoms are spherical, spin-restricted Hartree–Fock ones.", "energies": "Single points on those structures in def2-TZVPD, with no counterpoise correction. ωB97M-V is the main method, and each molecule has the spin that is lowest in it. Open shells are unrestricted, and so is a singlet saddle, pair's complex or molecule with a partly filled d shell, where ωB97X-D3(BJ) finds that lower. Those states were tested for stability only in that functional, from which the others start. The d⁰ molecules of Cr, Ru and Os were tested too, unless a doubt says otherwise, but are taken as open shells only where all four functionals prefer that by 8 kJ/mol or more, since exact exchange favours it. Other singlet molecules are restricted and untested. r²SCAN has no exact exchange, and usually puts barriers too low. Spin–orbit coupling is left out, but for the levels of free O, OH and halogen atoms, which are from separate first-order PBE0 runs in our DFT code.", "thermal_terms": "Ideal gases at 1 bar, of rigid rotors with unscaled harmonic vibrations, each in one conformer. The entropy of modes under about 100 cm⁻¹ is damped by Grimme's formula. All the methods share these terms.", "rates": "Transition-state theory from the free reactants over each saddle, with Eckart's tunnelling. That is in series with their meeting, as hard spheres 5 Å across, and with the products' parting, by detailed balance with such a meeting (or for a single product, with its falling apart at kT/h). They're forward rates, in the limit of high pressure, with any complex in a steady state. An error of 10 kJ/mol changes one eightfold at 300 °C. The shared entropies' error can be tenfold too, and isn't in the spread."}, "known_errors": ["Against measurements on small molecules, ωB97M-V missed three of our five marks. Its reaction enthalpies are off by 7 kJ/mol on average (8%) in 27 cases with no transition metal, which passed, and by 20 (24%) in 14 with one, which missed. Its 16 rates of abstraction are off threefold on average, which passed. Its 12 other rates are off twentyfold, and their changes between like cases by 106%, which missed. The worst are its only two of transition metals: Ti(NMe2)4 with NH3 is ten million times too slow, for no known reason, and Fe(CO)4 with H2, which changes spin, 20,000 times too fast. Its 20 activation energies are off by 7 kJ/mol (42%), which missed. In that order CCSD(T), which lacks that Ti case, is off by 6%, 16%, elevenfold, eightfold and 21%. Four more cases have no calculated rate. Nearly all the rates are of silanes and germanes, and none is of Mo, W, Ru, Rh or Ir, nor of an exchange between centres, a silylation, an addition to an oxo or a transfer of O.", "In 47 random cases with a rate, most of them small, a separate search from other random starts gave one over ten times higher in 1 (2%), by 300,000 times, and over ten times lower in 2.", "DFT refines only the potential's lowest saddle for a stage, unless that fails. "], "molecules": {"Nb(N(CH3)2)5": {"spin": "singlet", "reacting_bonds": ["Nb–N 2.03 Å, order 0.93"], "charges_e": ["Nb +0.85"], "dipole_D": 0.55, "symmetry_number": 2}, "HI": {"spin": "singlet", "reacting_bonds": ["H–I 1.61 Å, order 0.99"], "dipole_D": 0.51, "symmetry_number": 1}, "Nb(N(CH3)2)4I": {"spin": "singlet", "reacting_bonds": ["Nb–I 2.85 Å, order 1.06"], "charges_e": ["Nb +0.80"], "dipole_D": 5.27, "symmetry_number": 1}, "HN(CH3)2": {"spin": "singlet", "reacting_bonds": ["H–N 1.01 Å, order 0.98"], "dipole_D": 1.07, "symmetry_number": 1}}, "reaction_enthalpy_at_298_K_kJ_mol": {"ωB97M-V": -100.1, "PW6B95-D3(BJ)": -103.3, "PBE0-D3(BJ)": -113.0, "r²SCAN-D4": -99.7, "range": "13.3 kJ/mol, 13% of their mean size", "signs": "agree"}, "of_which_zero_point_kJ_mol": 13.9, "reaction_entropy_at_298_K_J_mol_K": 51.5, "ωB97M-V_reaction_free_energy_at_1_bar_kJ_mol": {"100 °C": -118.6, "200 °C": -122.4, "300 °C": -125.9, "400 °C": -129.0}, "paths": [{"whole_spin": "singlet", "tries": 100, "path": "The lowest found. A lower one may exist.", "stages": [{"no_barrier": "On the potential the free reactants can fall together into the products' complex with no barrier. ωB97X-D3(BJ) single points at 18 places on that approach, from +7 to -184 kJ/mol over those molecules in their lowest spins, show none over 4 kJ/mol, though one between two of them wouldn't show, and that functional and basis tend to bind more than ωB97M-V does."}], "lowest_complexes_found": [{"what": "the products' complex", "enthalpy_over_the_free_reactants_at_298_K_kJ_mol": {"ωB97M-V": -144.9, "PW6B95-D3(BJ)": -153.2, "PBE0-D3(BJ)": -142.5, "r²SCAN-D4": -134.8, "range": "18.4 kJ/mol, 13% of their mean size", "signs": "agree"}, "entropy_at_298_K_J_mol_K": -172.3, "parting": ["Nb–N 2.47 Å, order 0.30", "H–I 2.70 Å, order 0.05"], "forming": ["Nb–I 2.91 Å, order 0.92", "H–N 1.02 Å, order 0.92"], "charge_on_the_first_reactants_atoms_e": 0.22}]}], "rates": {"no_saddle": "The methods enter only by the reaction's free energy, so their agreement says nothing of the rate's error.", "°C": [100, 200, 300, 400], "log10_rate_constant_cm3_per_molecule_and_s": {"hard spheres": [-9.6, -9.6, -9.5, -9.5]}, "ωB97M-V_log10_chance_per_collision": [0.0, 0.0, 0.0, 0.0], "ωB97M-V_limited_at_300_°C_by": "the reactants' meeting, so this is only a ceiling, and the need to line up can make the real rate far lower"}, "run_times": ["search over shapes, conformers and spins, with the learned potential OrbMol-v2, 2 runs (38 to 46 atoms): 187 to 304 s each on 16 vCPUs (AMD EPYC, Intel Xeon).", "ωB97X-D3(BJ) relaxations and vibrations, and single points in four functionals, in PySCF, 2 runs (38 to 46 atoms): 5,148 to 6,628 s each on 32 vCPUs (AMD EPYC).", "search over shapes, conformers and spins, with the learned potential OrbMol-v2, 2 runs (2 to 10 atoms): 7 to 25 s each on 4 vCPUs (AMD EPYC, Intel Xeon).", "ωB97X-D3(BJ) relaxations and vibrations, and single points in four functionals, in PySCF, 2 runs (2 to 10 atoms): 11 to 95 s each on 4 vCPUs (AMD EPYC).", "search for a reaction's path, with the learned potential OrbMol-v2 (48 atoms): 6,551 s on 16 vCPUs (AMD EPYC).", "ωB97X-D3(BJ) single points along a path, in PySCF (48 atoms): 1,471 s on 32 vCPUs (AMD EPYC).", "ωB97X-D3(BJ) relaxation of a complex, its vibrations, and single points in four functionals, in PySCF (48 atoms): 23,701 s on 32 vCPUs (AMD EPYC)."]}